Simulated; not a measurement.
{"series": "Adsorption of SiH2Cl2 on fluorinated crystalline oxides", "what_changes": "the oxide", "about": "These values are gathered from the members' own records, and the series may have further members that aren't given here. A pair of members is compared in the methods that have both. The methods disagree on it if two put it in opposite orders, each by more than any stated margin, and it's otherwise too close to tell if one is within that margin. Signs are counted likewise. A percentage is null where the mean size is within the margin. Agreement between methods doesn't show that they're right.", "quantities": [{"quantity": "adsorption energy, in eV", "methods_and_checks": ["Plane-wave PAW DFT, with one adsorbate in a periodic slab's cell. A learned potential proposed the poses, r²SCAN+rVV10 relaxed the best, and the other functionals took its lowest structure, which they relaxed again on metals and left as it was elsewhere, so another form may be lower in them. Each value is for the lowest structure found in which the adsorbate stays whole, counted from the clean slab and the free adsorbate, and is negative for binding. A member that reacted in every start, or in effect in its lowest structure, is missing. Reactions weren't searched for and no barrier was calculated, so a member with no remark on a lower product may be only metastable too. Members can also differ in their cell, as each one's coverage shows, and unlike surfaces in their slab's thickness and in how fully they're ended."], "members": [{"member": "fluorinated MgO(111), with 13.1 bridging F per nm²", "note": "1.1 per nm²; no bond to the surface; its class is unchecked against measurements", "r²SCAN+rVV10": -0.28, "rev-vdW-DF2": -0.24, "RPBE-D3": -0.34, "HSE06-D3": -0.46, "ωB97M-V": -0.3}, {"member": "fluorinated α-Al₂O₃(0001), with 15.3 bridging F per nm²", "note": "0.7 per nm²; no bond to the surface; its class is unchecked against measurements", "r²SCAN+rVV10": -0.27, "rev-vdW-DF2": -0.24, "RPBE-D3": -0.28, "HSE06-D3": -0.38, "ωB97M-V": -0.3}, {"member": "fluorinated anatase TiO₂(101), with 5.2 terminal F and 5.2 bridging F per nm²", "note": "0.9 per nm²; no bond to the surface; its class is unchecked against measurements", "r²SCAN+rVV10": -0.35, "rev-vdW-DF2": -0.27, "RPBE-D3": -0.33, "HSE06-D3": -0.45, "ωB97M-V": -0.36}, {"member": "fluorinated wurtzite ZnO(10-10), with 11.9 F per nm²", "note": "0.7 per nm²; no bond to the surface; counted from a metastable form of the clean slab; the search also met a lower product of a reaction, at -1.51 eV in r²SCAN+rVV10; its class is unchecked against measurements", "r²SCAN+rVV10": -0.55, "rev-vdW-DF2": -0.38, "RPBE-D3": -0.33, "HSE06-D3": -0.53, "ωB97M-V": -0.54}, {"member": "fluorinated β-Ga₂O₃(010), with 2.9 terminal F and 8.7 bridging F per nm²", "note": "0.7 per nm²; Si bonded to the surface's F at 1.83 Å; counted from a metastable form of the clean slab; the search also met a lower product of a reaction, at -1.74 eV in r²SCAN+rVV10; its class is unchecked against measurements", "r²SCAN+rVV10": -0.9, "rev-vdW-DF2": -0.64, "RPBE-D3": -0.29, "HSE06-D3": -0.82, "ωB97M-V": -0.84}, {"member": "fluorinated rutile GeO₂(110), with 5.6 terminal F and 5.6 bridging F per nm²", "note": "0.9 per nm²; no bond to the surface; the search also met a lower product of a reaction, at -1.27 eV in r²SCAN+rVV10; its class is unchecked against measurements", "r²SCAN+rVV10": -0.36, "rev-vdW-DF2": -0.31, "RPBE-D3": -0.3, "HSE06-D3": -0.42, "ωB97M-V": -0.38}, {"member": "fluorinated monoclinic ZrO₂(-111), with 18.0 F per nm²", "note": "0.8 per nm²; no bond to the surface; counted from a metastable form of the clean slab; its class is unchecked against measurements", "r²SCAN+rVV10": -0.45, "rev-vdW-DF2": -0.36, "RPBE-D3": -0.34, "HSE06-D3": -0.55, "ωB97M-V": -0.49}, {"member": "fluorinated bixbyite In₂O₃(111), with 3.4 bridging F per nm²", "note": "0.6 per nm²; Si bonded to the surface's F at 1.62 Å, with 1 Si–Cl bond much stretched, with 1 In–F bond of the slab opened; the search also met a lower product of a reaction, at -1.82 eV in r²SCAN+rVV10; its class is unchecked against measurements; its own record has a doubt", "r²SCAN+rVV10": -1.5, "rev-vdW-DF2": -1.12, "RPBE-D3": -0.87, "HSE06-D3": -1.58, "ωB97M-V": -1.47}, {"member": "fluorinated rutile SnO₂(110), with 4.7 terminal F and 4.7 bridging F per nm²", "note": "0.8 per nm²; no bond to the surface; the search also met a lower product of a reaction, at -1.73 eV in r²SCAN+rVV10; that product may have a partly filled band, so its energy may depend more than usual on the coverage; its class is unchecked against measurements; its own record has a doubt", "r²SCAN+rVV10": -0.37, "rev-vdW-DF2": -0.3, "RPBE-D3": -0.28, "HSE06-D3": -0.42, "ωB97M-V": -0.39}, {"member": "fluorinated hexagonal La₂O₃(0001), with 15.0 F per nm²", "note": "0.8 per nm²; Cl bonded to the surface's La at 3.36 Å; counted from a metastable form of the clean slab; its class is unchecked against measurements", "r²SCAN+rVV10": -0.6, "rev-vdW-DF2": -0.48, "RPBE-D3": -0.4, "HSE06-D3": -0.74, "ωB97M-V": -0.63}], "agreement": {"margin": 0.05, "all methods": {"on_each_member's_sign": {"agree": 10, "disagree": 0}, "on_each_pair's_order": {"agree": 17, "disagree": 2, "too_close_to_tell": 26}}, "rev-vdW-DF2 against r²SCAN+rVV10": {"on_each_member's_sign": {"agree": 10, "disagree": 0}, "on_each_pair's_order": {"agree": 36, "disagree": 0, "too_close_to_tell": 9}, "mean_difference": 0.129, "mean_absolute_difference_as_percent_of_the_mean_size": 22.9, "mean_absolute_difference_in_changes_between_members_as_percent_of_their_mean_size": 31.5}, "RPBE-D3 against r²SCAN+rVV10": {"on_each_member's_sign": {"agree": 10, "disagree": 0}, "on_each_pair's_order": {"agree": 17, "disagree": 2, "too_close_to_tell": 26}, "mean_difference": 0.187, "mean_absolute_difference_as_percent_of_the_mean_size": 35.7, "mean_absolute_difference_in_changes_between_members_as_percent_of_their_mean_size": 69.3}, "HSE06-D3 against r²SCAN+rVV10": {"on_each_member's_sign": {"agree": 10, "disagree": 0}, "on_each_pair's_order": {"agree": 34, "disagree": 0, "too_close_to_tell": 11}, "mean_difference": -0.072, "mean_absolute_difference_as_percent_of_the_mean_size": 16.3, "mean_absolute_difference_in_changes_between_members_as_percent_of_their_mean_size": 22.5}, "ωB97M-V against r²SCAN+rVV10": {"on_each_member's_sign": {"agree": 10, "disagree": 0}, "on_each_pair's_order": {"agree": 39, "disagree": 0, "too_close_to_tell": 6}, "mean_difference": -0.007, "mean_absolute_difference_as_percent_of_the_mean_size": 4.8, "mean_absolute_difference_in_changes_between_members_as_percent_of_their_mean_size": 9.0}}}]}